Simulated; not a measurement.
{"reaction": "Ru(CH2CHCHCH2)(CO)2 + CH4 → RuH(CH2CHCHCH2)(CH3)(CO)2", "what": "Oxidative addition in the gas: the metal inserts into the C–H bond of CH4.", "abbreviations": {"CH2CHCHCH2": "butadiene"}, "about": "One reaction of two uncharged molecules in the gas. The first is a precursor for atomic layer or chemical vapour deposition, a fragment of one or the product of its earlier exchanges, and the other a co-reactant, etchant, by-product or radical that it may meet. Such reactions run where doses overlap, and are only analogues of those on a surface. The reaction was listed by rule, so the same pair may react faster in another way, and its molecules may never have been made. Each is taken as a monomer, though some, such as BH3 and many of Al's, dimerise. Formulas show which atoms are joined, and no multiple bonds.", "method": {"program": "PySCF 2.15.1, in Gaussian basis sets with density fitting. Elements beyond Kr have scalar-relativistic core potentials, and lighter ones no relativity.", "search": "The learned potential OrbMol-v2 searched each molecule's shapes, conformers and spins. It sought the path from random guesses with the bonds half made, and by drawing the free molecules together, and followed each saddle down on both sides. Isomers of one complex are taken to interconvert freely.", "structures": "The lowest few forms of each molecule and the lowest path's saddles were relaxed in ωB97X-D3(BJ), in def2-TZVP with def2-SVP on C and H. So were that path's intermediates, and the reactants' complex and the deepest one where the potential binds them by over 34 kJ/mol, in one whole spin. That functional also gave the harmonic vibrations (by finite differences), the dipoles, the Mayer bond orders and the Hirshfeld charges, whose free atoms are spherical, spin-restricted Hartree–Fock ones.", "energies": "Single points on those structures in def2-TZVPD, with no counterpoise correction. ωB97M-V is the main method, and each molecule has the spin that is lowest in it. Open shells are unrestricted, and so is a singlet saddle, pair's complex or molecule with a partly filled d shell, where ωB97X-D3(BJ) finds that lower. Those states were tested for stability only in that functional, from which the others start. The d⁰ molecules of Cr, Ru and Os were tested too, unless a doubt says otherwise, but are taken as open shells only where all four functionals prefer that by 8 kJ/mol or more, since exact exchange favours it. Other singlet molecules are restricted and untested. r²SCAN has no exact exchange, and usually puts barriers too low. Spin–orbit coupling is left out, but for the levels of free O, OH and halogen atoms, which are from separate first-order PBE0 runs in our DFT code.", "CCSD(T)": "On restricted Hartree–Fock orbitals with a frozen core, in def2-TZVPP, plus MP2's change on going to def2-QZVPP. It isn't extrapolated to a complete basis. Transition metals' outer s and p shells, and the d shells of Ga to Br and In to I, are correlated in these valence bases with no counterpoise correction, which overbinds their saddles and complexes (by up to 26 kJ/mol, or 39%, in a few tests in MP2).", "thermal_terms": "Ideal gases at 1 bar, of rigid rotors with unscaled harmonic vibrations, each in one conformer. The entropy of modes under about 100 cm⁻¹ is damped by Grimme's formula. All the methods share these terms.", "rates": "Transition-state theory from the free reactants over each saddle, with Eckart's tunnelling. That is in series with their meeting, as hard spheres 5 Å across, and with the products' parting, by detailed balance with such a meeting (or for a single product, with its falling apart at kT/h). They're forward rates, in the limit of high pressure, with any complex in a steady state. An error of 10 kJ/mol changes one eightfold at 300 °C. The shared entropies' error can be tenfold too, and isn't in the spread."}, "known_errors": ["Against measurements on small molecules, ωB97M-V missed three of our five marks. Its reaction enthalpies are off by 7 kJ/mol on average (8%) in 27 cases with no transition metal, which passed, and by 20 (24%) in 14 with one, which missed. Its 16 rates of abstraction are off threefold on average, which passed. Its 12 other rates are off twentyfold, and their changes between like cases by 106%, which missed. The worst are its only two of transition metals: Ti(NMe2)4 with NH3 is ten million times too slow, for no known reason, and Fe(CO)4 with H2, which changes spin, 20,000 times too fast. Its 20 activation energies are off by 7 kJ/mol (42%), which missed. In that order CCSD(T), which lacks that Ti case, is off by 6%, 16%, elevenfold, eightfold and 21%. Four more cases have no calculated rate. Nearly all the rates are of silanes and germanes, and none is of Mo, W, Ru, Rh or Ir, nor of an exchange between centres, a silylation, an addition to an oxo or a transfer of O.", "In 47 random cases with a rate, most of them small, a separate search from other random starts gave one over ten times higher in 1 (2%), by 300,000 times, and over ten times lower in 2.", "DFT refines only the potential's lowest saddle for a stage, unless that fails. "], "molecules": {"Ru(CH2CHCHCH2)(CO)2": {"spin": "singlet", "charges_e": ["Ru +0.31"], "dipole_D": 2.43, "symmetry_number": 1}, "CH4": {"spin": "singlet", "reacting_bonds": ["C–H 1.10 Å, order 1.00"], "dipole_D": 0.0, "symmetry_number": 12}, "RuH(CH2CHCHCH2)(CH3)(CO)2": {"spin": "singlet", "reacting_bonds": ["Ru–C 2.21 Å, order 0.83", "Ru–H 1.62 Å, order 0.73"], "charges_e": ["Ru +0.33"], "dipole_D": 2.15, "symmetry_number": 1}}, "the_parted_bond_in_the_product": "C–H 3.74 Å, order 0.02", "reaction_enthalpy_at_298_K_kJ_mol": {"ωB97M-V": 30.5, "PW6B95-D3(BJ)": 47.7, "PBE0-D3(BJ)": 37.2, "r²SCAN-D4": 33.0, "CCSD(T)": 26.0, "range": "21.7 kJ/mol, 62% of their mean size", "signs": "agree"}, "of_which_zero_point_kJ_mol": 1.7, "reaction_entropy_at_298_K_J_mol_K": -149.0, "ωB97M-V_reaction_free_energy_at_1_bar_kJ_mol": {"100 °C": 86.4, "200 °C": 101.4, "300 °C": 116.3, "400 °C": 130.8}, "paths": [{"whole_spin": "singlet", "tries": 168, "path": "The lowest found. A lower one may exist.", "stages": [{"saddle_between": "the reactants' complex and an intermediate with both the old and the new bonds, by descents in DFT", "imaginary_mode_cm-1": "267i", "enthalpy_over_the_free_reactants_at_298_K_kJ_mol": {"ωB97M-V": 45.4, "PW6B95-D3(BJ)": 40.4, "PBE0-D3(BJ)": 44.3, "r²SCAN-D4": 43.1, "CCSD(T)": 37.1, "range": "8.3 kJ/mol, 20% of their mean size", "signs": "agree"}, "of_which_zero_point_kJ_mol": -1.9, "entropy_at_298_K_J_mol_K": -94.7, "parting": ["C–H 1.10 Å, order 0.97"], "forming": ["Ru–C 3.64 Å, order 0.03", "Ru–H 2.66 Å, order 0.04"], "charge_on_the_first_reactants_atoms_e": 0.01, "structure_Å": "Ru 0.00 0.00 0.00; C 0.88 -1.84 -0.69; H 0.23 -2.12 -1.53; H 1.95 -1.91 -0.90; C 0.45 -1.99 0.65; H 1.17 -2.14 1.45; C -0.91 -1.70 1.00; H -1.15 -1.63 2.07; C -1.85 -1.29 0.05; H -2.83 -0.95 0.40; H -1.82 -1.64 -0.98; C -0.97 1.68 -0.34; O -1.56 2.62 -0.62; C 1.67 0.81 0.25; O 2.71 1.25 0.47; C -0.80 0.12 -3.55; H -0.16 0.10 -2.66; H -1.56 -0.67 -3.47; H -0.19 -0.05 -4.45; H -1.29 1.10 -3.62"}, {"saddle_between": "an intermediate with both the old and the new bonds and the product, by descents on the potential, whose saddle is like this one", "imaginary_mode_cm-1": "752i", "enthalpy_over_the_free_reactants_at_298_K_kJ_mol": {"ωB97M-V": 54.7, "PW6B95-D3(BJ)": 71.3, "PBE0-D3(BJ)": 57.9, "r²SCAN-D4": 57.1, "CCSD(T)": 49.0, "range": "22.3 kJ/mol, 38% of their mean size", "signs": "agree"}, "of_which_zero_point_kJ_mol": -0.3, "entropy_at_298_K_J_mol_K": -143.9, "parting": ["C–H 1.65 Å, order 0.26"], "forming": ["Ru–C 2.23 Å, order 0.71", "Ru–H 1.59 Å, order 0.63"], "charge_on_the_first_reactants_atoms_e": 0.1, "structure_Å": "Ru 0.00 0.00 0.00; C 0.50 -1.60 -1.42; H -0.42 -2.13 -1.68; H 1.16 -1.39 -2.26; C 1.11 -1.84 -0.15; H 2.19 -1.85 -0.01; C 0.25 -1.91 0.99; H 0.69 -1.97 1.99; C -1.14 -1.71 0.80; H -1.76 -1.59 1.69; H -1.65 -2.20 -0.04; C -1.47 0.62 -1.12; O -2.36 0.99 -1.73; C 1.31 1.23 -0.62; O 2.10 1.96 -0.99; C -0.87 1.31 1.58; H -0.89 0.88 2.59; H 0.55 0.48 1.41; H -0.40 2.31 1.64; H -1.91 1.44 1.27"}], "lowest_complexes_found": [{"what": "an intermediate with both the old and the new bonds", "enthalpy_over_the_free_reactants_at_298_K_kJ_mol": {"ωB97M-V": -25.5, "PW6B95-D3(BJ)": -18.8, "PBE0-D3(BJ)": -23.7, "r²SCAN-D4": -24.1, "range": "6.7 kJ/mol, 29% of their mean size", "signs": "agree"}, "entropy_at_298_K_J_mol_K": -123.7, "parting": ["C–H 1.12 Å, order 0.87"], "forming": ["Ru–C 2.70 Å, order 0.18", "Ru–H 2.04 Å, order 0.13"], "charge_on_the_first_reactants_atoms_e": -0.05}]}], "rates": {"°C": [100, 200, 300, 400], "log10_rate_constant_cm3_per_molecule_and_s": {"ωB97M-V": [-21.5, -19.7, -18.6, -17.7], "PW6B95-D3(BJ)": [-23.8, -21.6, -20.1, -19.0], "PBE0-D3(BJ)": [-21.9, -20.1, -18.9, -18.0], "r²SCAN-D4": [-21.8, -20.0, -18.8, -17.9], "CCSD(T)": [-20.7, -19.1, -18.1, -17.3], "range": [3.1, 2.5, 2.0, 1.7]}, "ωB97M-V_log10_chance_per_collision": [-12.2, -10.5, -9.4, -8.6], "ωB97M-V_limited_at_300_°C_by": "a saddle", "ωB97M-V_tunnelling_factor_at_the_highest_saddle": [1.5, 1.3, 1.2, 1.1]}, "doubts": ["A single product has to lose its energy in collisions, so at a reactor's low pressure the rate can be far lower, or the product may fall apart in another way.", "Some of these results are doubtful; see the notes after them."], "notes_on_the_results": {"doubts": ["In ωB97X-D3(BJ) RuH(CH2CHCHCH2)(CH3)(CO)2 has a singlet form at least 72 kJ/mol lower, in which a new C–H bond has formed, so it may not last.", "The product's values are for its lowest isomer, whose new ligands are 155° apart. The path may end in a higher isomer that has them side by side, and no way between the two was sought."]}, "run_times": ["search over shapes, conformers and spins, with the learned potential OrbMol-v2, 3 runs (5 to 20 atoms): 9 to 89 s each on 4 vCPUs (AMD EPYC, Intel Xeon).", "ωB97X-D3(BJ) relaxations and vibrations, and single points in four functionals, in PySCF, 2 runs (15 to 20 atoms): 1,144 to 5,143 s each on 8 vCPUs (AMD EPYC).", "ωB97X-D3(BJ) relaxations and vibrations, and single points in four functionals, in PySCF (5 atoms): 15 s on 4 vCPUs (AMD EPYC).", "search for a reaction's path, with the learned potential OrbMol-v2, 2 runs (20 atoms): 686 to 900 s each on 16 vCPUs (AMD EPYC).", "ωB97X-D3(BJ) saddle search and vibrations, and single points in four functionals, in PySCF, 2 runs (20 atoms): 1,652 to 3,661 s each on 8 vCPUs (AMD EPYC, Intel Xeon).", "ωB97X-D3(BJ) relaxation of a complex, its vibrations, and single points in four functionals, in PySCF (20 atoms): 1,882 s on 8 vCPUs (AMD EPYC).", "CCSD(T) in a triple-zeta basis, and MP2 in that and a quadruple-zeta one, in PySCF, 4 runs (15 to 20 atoms): 4,381 to 11,271 s each on 32 vCPUs (AMD EPYC, Intel Xeon).", "CCSD(T) in a triple-zeta basis, and MP2 in that and a quadruple-zeta one, in PySCF (5 atoms): 7 s on 4 vCPUs (AMD EPYC)."]}